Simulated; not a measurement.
{"property": "how strain changes a point defect's energies", "host": "zinc-blende ZnTe", "formula": "ZnTe", "defect": "N on a site of Te paired with an interstitial H", "symbol": "N_Te–H_i", "method": "Plane-wave PAW DFT, in a supercell of 256 sites with one k-point away from Γ, Gaussian smearing of 0.01 eV and no symmetry, at 0 K and without vibrations, dispersion or spin–orbit coupling. Each charge starts from its own lowest site, structure and spin, which a search of many sites, rebonded shapes and random moves had found in r²SCAN and HSE06, without strain and with an older build. HSE06 relaxed the atoms to 0.005 eV/Å without strain, and to 0.01 at each strain of the series. DD-r²SCAN and r²SCAN each moved the atoms again, without strain. Each method has its own lattice and elastic constants, and its cutoff's middle is 510 eV in HSE06, 570 eV in DD-r²SCAN and 570 eV in r²SCAN. DD-r²SCAN is a dielectric-dependent global hybrid on r²SCAN, whose 12.7% of exact exchange is the inverse of r²SCAN's optical permittivity. G₀W₀ gives only the slope of the host's gap, on r²SCAN's orbitals and lattice and among 6×6×6 k-points. Each relaxed cell was searched for lower electronic states. A strained one starts from the unstrained structure and magnetic order, so another form may come lower under strain. Dipoles come from the stress less the perfect supercell's, averaged over the defect's own symmetry.", "known_error": "Against measurements, and as a share of their mean size, HSE06 missed the volumes of 12 dopants in Si, Ge, GaAs and diamond by 20% on average, the pressure shifts of 16 levels in Si, Ge, GaAs and InP by 19%, and the traceless dipoles of 6 defects in Si and diamond by 26%, with every clear sign right. Most of those levels' shifts are largely the band's own. No other host was checked, and so no oxide or nitride.", "definitions": "Strain and stress are positive in tension. The conventional cell's a lies along x and its b in the plane of x and y, and tensors are listed as xx, yy, zz, yz, xz and xy. The elastic dipole is minus the formation energy's slope in the strain, with the atoms' chemical potentials fixed. The relaxation volume is that energy's slope in the pressure, where 1 Å³ is 6.24 meV/GPa. It's the crystal's change of volume at a fixed number of sites. An atom's listed neighbours are only its nearest, and may leave out bonds that are over about a tenth longer. Under biaxial strain the crystal is a film on the named plane with a free face, and under uniaxial stress a bar along the named direction with free sides, both by linear elasticity. Slopes are for the printed orientation under each equivalent plane or direction. The series takes at each sign the one that lowers the energy most, as if the defect could turn.", "notes": ["By the search it can also take the charge -2, at which it wasn't strained."], "host_crystal": {"space_group": "F-43m", "a_b_c_Å": {"HSE06": [6.146, 6.146, 6.146], "DD-r²SCAN": [6.111, 6.111, 6.111], "r²SCAN": [6.114, 6.114, 6.114]}, "volume_per_atom_Å3": {"HSE06": 29.02, "DD-r²SCAN": 28.53, "r²SCAN": 28.57}, "bulk_modulus_GPa": {"HSE06": 48, "DD-r²SCAN": 51, "r²SCAN": 50}, "elastic_constants_in_HSE06_GPa": {"C11": 69, "C12": 37, "C44": 32}, "band_gap_eV": {"HSE06": 2.16, "DD-r²SCAN": 2.5, "r²SCAN": 1.8}, "gap_under_pressure_meV_per_GPa": {"HSE06": 109.3, "DD-r²SCAN": 105.5, "r²SCAN": 100.9, "G₀W₀": 112.7}}, "states": [{"charge": 0, "net_spin_μB": 0, "structure_in_HSE06": {"point_group_within_0.04_Å": "3m", "in_words": "One H has 1 N at 1.02 Å, and lies 0.57 Å from a site of Te, which in the perfect crystal has 4 neighbours at a mean 2.66 Å. One N has 1 H at 1.02 Å and 3 Zn at 2.00 Å, and lies 0.45 Å from a site of Te, which in the perfect crystal has 4 neighbours at a mean 2.66 Å. The host's other largest moves are Zn by 0.73 Å, Zn by 0.56 Å, Zn by 0.56 Å and Zn by 0.56 Å.", "nearest_atoms_Å": ["H -0.29 0.29 -0.29", "N 0.29 -0.29 0.29", "Zn -1.03 -1.36 1.36", "Zn 1.36 1.03 1.36", "Zn 1.36 -1.36 -1.03", "Zn -1.92 1.93 -1.92"]}, "Bader_charges_and_volumes_in_HSE06": "H +0.31 e and 5.6 Å³; N -1.35 e and 17.6 Å³; the perfect host's Te -0.64 e and 41.0 Å³; the perfect host's Zn +0.64 e and 17.0 Å³", "elastic_dipole_eV": {"HSE06": [-6.5, -6.5, -6.5, -2.5, 2.5, -2.5], "DD-r²SCAN": [-7.0, -7.0, -7.0, -2.4, 2.4, -2.4], "r²SCAN": [-6.9, -6.9, -6.9, -2.3, 2.3, -2.3]}, "relaxation_volume_Å3": {"HSE06": -22.0, "DD-r²SCAN": -22.0, "r²SCAN": -22.2}, "slopes_of_the_formation_energy": {"meV_per_%_of_biaxial_strain": {"(0 0 1), (0 1 0), (1 0 0)": {"HSE06": 61, "DD-r²SCAN": 64, "r²SCAN": 63}}, "meV_per_%_of_strain_under_uniaxial_stress": {"[1 1 0], [1 0 -1], [0 1 1]": {"HSE06": 55, "DD-r²SCAN": 56, "r²SCAN": 55}, "[1 -1 0], [0 1 -1], [1 0 1]": {"HSE06": 4, "DD-r²SCAN": 7, "r²SCAN": 8}}}}], "agreement_of_the_methods": "Each of the defect's volumes and slopes has 3 methods. Of the 3 that aren't close to zero, they agree on every sign, and their range is a median 2% of the largest size.", "series_in_HSE06": {"hydrostatic_pressure": {"volume_change_%": [-1.5, 0.0, 1.5], "pressure_GPa": [0.74, 0.0, -0.69], "band_gap_eV": [2.236, 2.157, 2.08], "charge_0": {"change_in_formation_energy_meV": [-102, 0, 94], "mean_distance_from_H_to_its_1_nearest_N_Å": [1.021, 1.021, 1.021], "mean_distance_from_N_to_its_1_nearest_H_Å": [1.021, 1.021, 1.021]}}, "biaxial_strain_on_(0 0 1)_unless_another_is_named": {"strain_%": [-2.0, -1.0, 0.0, 1.0, 2.0], "stress_GPa": [-1.42, -0.68, 0.0, 0.64, 1.24], "volume_change_per_unit_strain": 0.93, "band_gap_eV": [2.188, 2.176, 2.157, 2.056, 1.958], "charge_0": {"change_in_formation_energy_meV": [-139, -65, 0, 57, 105], "mean_distance_from_H_to_its_1_nearest_N_Å": [1.02, 1.021, 1.021, 1.021, 1.021], "mean_distance_from_N_to_its_1_nearest_H_Å": [1.02, 1.021, 1.021, 1.021, 1.021]}}, "uniaxial_stress_along_[1 1 0]_unless_another_is_named": {"strain_%": [-1.0, 0.0, 1.0], "stress_GPa": [-0.67, 0.0, 0.64], "volume_change_per_unit_strain": 0.46, "band_gap_eV": [2.131, 2.157, 2.107], "charge_0": {"direction": ["[1 1 0]", null, "[1 -1 0]"], "change_in_formation_energy_meV": [-56, 0, 1], "mean_distance_from_H_to_its_1_nearest_N_Å": [1.021, 1.021, 1.021], "mean_distance_from_N_to_its_1_nearest_H_Å": [1.021, 1.021, 1.021]}}}, "run_times": ["HSE06 relaxation and search for lower states of the perfect supercell, in the DFT code (256 atoms): 156 s on one H200.", "HSE06 relaxation and search for lower states, in the DFT code (257 atoms): 187 s on one H100.", "HSE06 relaxations and searches for lower states under strain of the perfect supercell, in the DFT code, 4 runs (256 atoms): 285 to 539 s each on one H200.", "HSE06 relaxations and searches for lower states under strain, in the DFT code (257 atoms): 1,373 s on one H100.", "DD-r²SCAN relaxation and search for lower states of the perfect supercell, in the DFT code (256 atoms): 215 s on one H200.", "DD-r²SCAN relaxation and search for lower states, in the DFT code (257 atoms): 245 s on one H100.", "r²SCAN relaxation and search for lower states of the perfect supercell, in the DFT code (256 atoms): 479 s on 32 vCPUs (AMD EPYC).", "r²SCAN relaxation and search for lower states, in the DFT code (257 atoms): 985 s on 32 vCPUs (AMD EPYC 9755)."]}